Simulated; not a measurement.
{"film": "amorphous In–Ga–Zn oxide (In:Ga:Zn = 3:1:2)", "defect": "an oxygen vacancy", "series": "Oxygen vacancies in amorphous In–Ga–Zn oxide (In:Ga:Zn = 3:1:2), from site to site", "method": "Plane-wave PAW DFT in our DFT code, at the one k-point (¼, ¼, ¼) and at the film's own fixed lattice. r²SCAN found the structures, with the middle of a smooth cutoff at 330 eV in the searches and then at 540 eV. HSE06, DD-PBE0 and HISS are single points at those structures, at 510 eV. DD-PBE0 has 1/ε∞ = 0.26 of exact exchange, by the film's calculated ε∞, and HISS is a double range-separated hybrid. An even number of electrons was relaxed without spin, and then tested for a lower magnetic state in r²SCAN, but in the hybrids only at saddles with a narrow gap. \"HSE06, relaxed\" is no single point, but has each structure converged again in HSE06. At each charge DFT relaxed starting structures about the site, and for a full shell that stayed there a learned potential proposed more. The lowest form at the site was taken, which needn't be the lowest in the cell. Where hops were searched, it then settled, step by step, into any lower minimum that it reaches with its electrons kept, either over less than 0.2 eV or, if that minimum is no hop away, by a way no higher than its lowest hop. Values are for the settled form unless they say otherwise. A vacancy lies at that O site of the perfect film which is left over when all O are matched to those by the least movement, so it can move while trapped electrons stay on some of the same metals. An ionised one often settles at another site, and its main level then includes that move. Annealing, which wasn't done, would let an ionised one find lower sites and the glass close up further about it, and so raise its levels. A hop moves an O or H by over 1.5 Å to another site, or changes what an H is bonded to. It keeps any trapped electrons at every minimum and saddle on its way, and in r²SCAN has a barrier back of at least 0.15 eV. Its barrier is r²SCAN's highest saddle over the start, with no zero-point energy or correction for images. Where it has several, those within 0.1 eV of that one were tested too, and some lower ones, as where its prefactor is large. Its rate adds the waiting time over any of them that lengthens the wait by a quarter or more in some method. An untested one may still be the slowest. A rate is along that one way, and counts no time in any minimum but the start. A hop's end may fall further. A single hop may be undone, so these aren't the activation energies of diffusion. Climbing-image nudged elastic bands (NEBs) ran towards the likeliest neighbouring minima. A saddle was sought at each hump, and any that converged was relaxed down both sides, until saddles, or NEBs with no hump, joined the two ends, or a few rounds had run. The lowest hops found are given, with each sort of end in turn. Rates are from harmonic transition-state theory with quantum modes and no thermal expansion, times Skodje and Truhlar's tunnelling factor for a parabolic barrier. A prefactor is one saddle's rate divided by exp(−barrier/kT), so it includes the zero-point energy, which the barrier leaves out. Every method's rate has r²SCAN's prefactor, in which any other mode within 15 cm⁻¹ of zero counts as 15. The modes are the whole cell's, at the lower cutoff. Structures and charges are r²SCAN's. In, Ga and Zn count as bonded to O within 2.65, 2.35 and 2.5 Å, and to H within 2.45, 2.2 and 2.25. A bond to O is broken or made if it passes that by 0.15 Å on both sides. Coordinates are in Å from the O, the vacant site, the H or the middle of two H.", "film's_making": "The film is modelled by 7 cubic, periodic and stoichiometric cells of 168 atoms, with no surface and no hydrogen of their own. A learned potential cooled each from a melt, at 10 K/ps from 1,900 to 700 K, at no pressure. 1 more of this film's cells was dropped for beginning to crystallise. r²SCAN relaxed the cells to zero pressure, though a cube keeps a shear stress of about 1 GPa, and aged them: it put a vacancy (neutral, and +2) or a proton at each O, or a hydride beside each metal atom, relaxed, undid that and relaxed again, and kept any form that was over 0.04 eV lower with no O–O or metal–metal bond. A wider search can still find lower ones. A sputtered or ALD film isn't made so, and its structure may differ.", "known_errors": "At 34 sites r²SCAN's search was repeated with twice the effort and another seed. Of their 50 lowest barriers, 37 stayed within 0.05 eV. The rest moved by a median of 24%, and three several-fold, mostly as the defect began in another form. At the full cutoff and with opposite finite differences, 12 hops' r²SCAN prefactors moved by 0.08 of a decade (root mean square; 20%), but the harmonic approximation itself wasn't tested. Converged again in cells eight times as large, in r²SCAN at the lower cutoff, 61 barriers moved by 0.10 eV (root mean square; 12% of their mean), and most where the defect rearranges the film widely. Nine more had saddles whose filled level lay over r²SCAN's conduction edge or within 0.3 eV of it, and at least four of those ionised. Even with their electrons kept at the defect, the nine fell by 25% on average (17% in HSE06 at those structures), and two by over 75%. At the same structures, 31 r²SCAN barriers differed in VASP by 0.05 eV (root mean square; 6%). Against the RPA at the same structures, 36 barriers of defects with H were on average 12% lower in r²SCAN, and 7 to 8% in HSE06 and DD-PBE0, while HISS's scattered by 12%. For 24 of bare vacancies, the root mean square difference was 5% in HSE06 and DD-PBE0, 10% in r²SCAN and 14% in HISS. ", "lab_check": "We found no measured barrier or rate that is known to be this defect's, so these values are unchecked. Models of films' anneals and transistors' drift that were built on like calculations have missed their tests against measurements.", "cell": {"atoms": "In36 Ga12 Zn24 O96", "side_Å": 12.86, "film's_density_g/cm³": 6.19}, "site": "cell 6, site 148 (InZn2), an O that was chosen at random, apart from its cell's others", "charges": [{"charge": "+2", "start": {"vacant_O_site_in_the_perfect_film,_which_isn't_the_chosen_one": {"its_metals_(and_how_many_O_each_has)": "Ga at 1.99 Å (5 O), In at 2.13 Å (5 O), In at 2.24 Å (6 O), In at 2.36 Å (6 O)", "Bader_charge_e": -1.32, "electron's_potential_energy_over_the_mean_at_O_eV": 0.37}}, "search": "31 relaxations at neighbouring places, 68 NEBs and 71 saddles", "hops": [{"hop": "the vacancy moves", "saddles_on_the_way": 1, "film's_change": {"furthest_move": "O by 2.66 Å", "move_over_0.5_Å": "3 O and 1 Zn", "bonds_broken": "2 In–O and 3 Zn–O", "bonds_made": "4 In–O, 1 Ga–O and 2 Zn–O"}, "saddle": {"its_unstable_mode_moves_most": "O", "moving_O's_metals": "In at 2.00 Å (5 O), In at 2.04 Å (5 O), In at 2.10 Å (6 O)", "atoms_within_3.5_Å_of_the_moving_O_xyz": "O 0.00 0.00 0.00; In 1.99 0.14 0.21; In -1.50 0.89 -1.06; In -1.10 -0.74 1.64; O -2.26 -0.99 -0.44; O 1.10 -0.55 2.35; O -0.14 1.07 -2.63; In -1.09 -2.59 -1.06; O 1.99 2.24 0.41; O -0.71 -2.87 1.15; Zn 0.69 2.60 1.87; O 2.72 -1.82 0.68; O -2.78 0.66 1.80; Zn 1.16 -2.59 1.93; O -2.39 2.55 -0.18", "imaginary_wavenumber_cm⁻¹": 105}, "end": {"metals_about_the_emptied_site": "In2Zn"}, "end_over_the_start_eV": {"r²SCAN": -0.37, "HSE06": -0.49, "DD-PBE0": -0.51, "HISS": -0.64, "HSE06, relaxed": -0.51}, "barrier_eV": {"r²SCAN": 0.53, "HSE06": 0.5, "DD-PBE0": 0.5, "HISS": 0.44, "HSE06, relaxed": 0.51}, "barrier's_range_across_methods": {"eV": 0.08, "percent_of_their_mean": 17}, "zero-point_change_eV": 0.02, "rates": {"100 °C": {"prefactor_THz": 0.88, "log10_of_the_rate_per_second": {"r²SCAN": 4.8, "HSE06": 5.2, "DD-PBE0": 5.3, "HISS": 5.9, "HSE06, relaxed": 5.1}, "range_in_decades": 1.1}, "250 °C": {"prefactor_THz": 1.0, "log10_of_the_rate_per_second": {"r²SCAN": 6.9, "HSE06": 7.2, "DD-PBE0": 7.2, "HISS": 7.7, "HSE06, relaxed": 7.1}, "range_in_decades": 0.8}, "400 °C": {"prefactor_THz": 1.1, "log10_of_the_rate_per_second": {"r²SCAN": 8.1, "HSE06": 8.3, "DD-PBE0": 8.3, "HISS": 8.7, "HSE06, relaxed": 8.2}, "range_in_decades": 0.6}}}, {"hop": "the vacancy moves", "saddles_on_the_way": 2, "film's_change": {"furthest_move": "O by 2.19 Å", "move_over_0.5_Å": "3 O", "bonds_broken": "2 In–O and 1 Zn–O", "bonds_made": "2 In–O, 1 Ga–O and 1 Zn–O"}, "saddle": {"its_unstable_mode_moves_most": "O", "moving_O's_metals": "In at 2.01 Å (5 O), In at 2.06 Å (5 O), In at 2.16 Å (6 O)", "atoms_within_3.5_Å_of_the_moving_O_xyz": "O 0.00 0.00 0.00; In -0.07 -1.91 -0.61; In -0.50 1.95 -0.44; In -0.04 0.23 2.15; O 0.87 2.01 1.18; O 0.15 -2.11 1.63; In 2.61 1.16 0.31; O 0.95 1.90 -1.98; O -0.33 -1.15 -2.75; O -2.30 1.43 -1.47; Ga 0.43 0.51 -3.13; O -1.90 1.48 2.13; Zn -3.27 0.00 -0.41; O 1.83 -2.64 -1.04"}, "end": {"metals_about_the_emptied_site": "In3Zn"}, "end_over_the_start_eV": {"r²SCAN": 0.28, "HSE06": 0.28, "DD-PBE0": 0.29, "HISS": 0.34, "HSE06, relaxed": 0.26}, "barrier_eV": {"r²SCAN": 0.68, "HSE06": 0.68, "DD-PBE0": 0.68, "HISS": 0.68, "HSE06, relaxed": 0.68}, "barrier's_range_across_methods": {"eV": 0.0, "percent_of_their_mean": 0}, "notes": ["It has no rates, as the start or the saddle has another imaginary mode, or the saddle none."]}, {"hop": "the vacancy moves", "saddles_on_the_way": 2, "film's_change": {"furthest_move": "O by 2.20 Å", "move_over_0.5_Å": "3 O and 1 Zn", "bonds_broken": "2 In–O and 2 Zn–O", "bonds_made": "3 In–O and 2 Zn–O"}, "saddle": {"its_unstable_mode_moves_most": "O", "moving_O's_metals": "Ga at 1.84 Å (4 O), In at 2.11 Å (5 O), In at 2.13 Å (5 O)", "atoms_within_3.5_Å_of_the_moving_O_xyz": "O 0.00 0.00 0.00; Ga -0.54 -0.54 -1.68; In -1.71 0.74 0.98; In 1.47 0.12 1.53; O -0.35 0.68 2.62; O -1.21 1.02 -2.37; O 0.86 -1.16 -2.61; O 3.02 -0.39 0.11; O -2.36 -1.16 1.57; O -1.83 -1.88 -1.65; Zn 0.16 2.37 -2.07; Zn 2.52 -0.97 -1.70; In -1.35 -2.85 0.99; O -3.30 0.73 -0.47", "imaginary_wavenumber_cm⁻¹": 28}, "end": {"metals_about_the_emptied_site": "In2GaZn"}, "end_over_the_start_eV": {"r²SCAN": 0.43, "HSE06": 0.42, "DD-PBE0": 0.41, "HISS": 0.36, "HSE06, relaxed": 0.42}, "barrier_eV": {"r²SCAN": 0.79, "HSE06": 0.75, "DD-PBE0": 0.75, "HISS": 0.7}, "barrier's_range_across_methods": {"eV": 0.09, "percent_of_their_mean": 12}, "zero-point_change_eV": 0.01, "other_saddles_that_slow_it": [{"over_r²SCAN's_highest_eV": {"r²SCAN": -0.09, "HSE06": 0.01, "DD-PBE0": 0.02, "HISS": 0.13}, "imaginary_wavenumber_cm⁻¹": 66, "zero-point_change_eV": -0.04, "prefactor_THz": {"100 °C": 32.0, "250 °C": 29.0, "400 °C": 29.0}}], "rates": {"100 °C": {"prefactor_THz": 2.5, "log10_of_the_rate_per_second": {"r²SCAN": 1.7, "HSE06": 2.2, "DD-PBE0": 2.3, "HISS": 2.2}, "range_in_decades": 0.5}, "250 °C": {"prefactor_THz": 2.9, "log10_of_the_rate_per_second": {"r²SCAN": 4.9, "HSE06": 5.2, "DD-PBE0": 5.2, "HISS": 5.3}, "range_in_decades": 0.4}, "400 °C": {"prefactor_THz": 3.0, "log10_of_the_rate_per_second": {"r²SCAN": 6.6, "HSE06": 6.8, "DD-PBE0": 6.8, "HISS": 6.9}, "range_in_decades": 0.4}}, "notes": ["At the saddle, a run in relaxed HSE06 failed.", "Its rates count the other saddle given too, while the barrier and the prefactor beside them are those of r²SCAN's highest alone. A height over it is from single points at both saddles, as the search left them, with spin tested only at a narrow gap."]}]}, {"charge": "0", "start": {"vacant_O_site_in_the_perfect_film": {"its_metals_(and_how_many_O_each_has)": "Zn at 1.93 Å (4 O), Zn at 1.94 Å (4 O), In at 2.05 Å (6 O)", "Bader_charge_e": -1.28, "electron's_potential_energy_over_the_mean_at_O_eV": 0.22}, "trapped_electrons": {"of_the_highest_filled_level": "In with 5 O has 15% (and gains 0.59 e), Zn with 3 O has 12% (and gains 0.32 e), Zn with 3 O has 12% (and gains 0.32 e)", "closest_of_those_metals": "Zn–Zn at 2.65 Å, against 3.02 in the perfect film"}}, "search": "15 relaxations at neighbouring places, 14 NEBs and 13 saddles", "ionising": "It can give electrons to the conduction band. In r²SCAN the lowest such way found has its top 0.90 eV over the start. That is only an upper bound, and has no rate, since the band lies well over its true edge at this k-point. That way is lower than any hop that was found at this charge, so in r²SCAN it would probably ionise first.", "hops": [{"hop": "the vacancy moves", "saddles_on_the_way": 1, "film's_change": {"furthest_move": "O by 3.02 Å", "move_over_0.5_Å": "1 O and 1 Zn", "bonds_broken": "1 In–O and 1 Ga–O", "bonds_made": "1 In–O and 1 Zn–O"}, "saddle": {"its_unstable_mode_moves_most": "O", "moving_O's_metals": "Zn at 1.82 Å (3 O), In at 2.02 Å (6 O)", "atoms_within_3.5_Å_of_the_moving_O_xyz": "O 0.00 0.00 0.00; Zn -1.01 0.55 1.41; In 0.67 -1.72 -0.82; O 2.56 -0.48 -0.07; O 0.86 1.90 -1.66; In 1.57 -0.61 2.09; Ga 2.36 1.18 -0.85; O -0.17 -1.02 -2.70; O 0.89 -2.51 1.14; O -1.40 2.47 0.86; Ga -0.17 0.93 -2.88; O -2.86 0.09 1.56; In 0.42 3.27 0.22; O -2.06 0.82 -2.63; O 2.34 2.47 0.51", "imaginary_wavenumber_cm⁻¹": 123}, "end": {"trapped_electrons": {"of_the_highest_filled_level": "Ga with 3 O has 21% (and gains 0.72 e), Zn with 3 O has 19% (and gains 0.41 e)", "closest_of_those_metals": "Ga–Zn at 2.43 Å, against 2.89 in the perfect film"}, "metals_about_the_emptied_site": "InGaZn"}, "end_over_the_start_eV": {"r²SCAN": 0.1, "HSE06": 0.14, "DD-PBE0": 0.15, "HISS": 0.15, "HSE06, relaxed": 0.14}, "barrier_eV": {"r²SCAN": 2.04, "HSE06": 2.04, "DD-PBE0": 2.05, "HISS": 2.09, "HSE06, relaxed": 2.0}, "barrier's_range_across_methods": {"eV": 0.08, "percent_of_their_mean": 4}, "zero-point_change_eV": 0.02, "rates": {"100 °C": {"prefactor_THz": 23.0, "log10_of_the_rate_per_second": {"r²SCAN": -14.2, "HSE06": -14.2, "DD-PBE0": -14.4, "HISS": -14.8, "HSE06, relaxed": -13.7}, "range_in_decades": 1.1}, "250 °C": {"prefactor_THz": 28.0, "log10_of_the_rate_per_second": {"r²SCAN": -6.2, "HSE06": -6.2, "DD-PBE0": -6.3, "HISS": -6.7, "HSE06, relaxed": -5.9}, "range_in_decades": 0.8}, "400 °C": {"prefactor_THz": 30.0, "log10_of_the_rate_per_second": {"r²SCAN": -1.8, "HSE06": -1.8, "DD-PBE0": -1.9, "HISS": -2.1, "HSE06, relaxed": -1.5}, "range_in_decades": 0.6}}}]}], "note_on_the_runs": "A run of rough relaxations has up to four, with the time of all and the steps of the longest.", "run_times": ["rough r²SCAN relaxations of a search, in our DFT code, 15 runs (167 atoms): 119 to 520 s each on 8 vCPUs (AMD EPYC).", "rough r²SCAN bands, with their saddles and descents, in our DFT code, 82 runs (167 atoms): 124 to 1,723 s each on 8 vCPUs (AMD EPYC, Intel Xeon).", "r²SCAN saddle search and single point, in our DFT code, 5 runs (167 atoms): 216 to 576 s each on 8 vCPUs (AMD EPYC).", "single points in HSE06, DD-PBE0, HISS, with the search for lower states, in our DFT code, 8 runs (167 atoms): 36 to 120 s each on one H200.", "HSE06 saddle search and single point, in our DFT code, 3 runs (167 atoms): 27 to 29 s each on one H200.", "r²SCAN relaxation and single point, in our DFT code, 4 runs (167 atoms): 171 to 267 s each on 8 vCPUs (AMD EPYC, Intel Xeon).", "HSE06 relaxation and single point, in our DFT code, 4 runs (167 atoms): 20 to 29 s each on one H200.", "the whole cell's rough r²SCAN force constants, by finite differences, in our DFT code, 6 runs (167 atoms): 158 to 201 s each on one H200.", "the whole cell's rough r²SCAN force constants, by finite differences, in our DFT code (167 atoms): 187 s on one H100.", "single points in r²SCAN, HSE06, DD-PBE0, HISS, with the search for lower states, in our DFT code, 2 runs (167 atoms): 44 to 51 s each on one H100."]}